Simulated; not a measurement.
{"material": "amorphous La₅₄Si₃₉Ta₇ oxynitride with 14% N", "family": "silicate, aluminate and oxynitride glasses", "design": {"Al": 0, "Mg": 0, "Sr": 0, "La": 54, "Y": 0, "Sc": 0, "Ta": 7, "Ti": 0, "nitrogen": 14}, "nominal_atomic_percent": {"La": 20.38, "Si": 14.72, "Ta": 2.64, "O": 53.54, "N": 8.72}, "method": "One small cell of this glass, which a learned potential quenched from the melt. r²SCAN in the DFT code relaxed the atoms without spin, in a cell whose volume the potential had set, and HSE06 was run on the result. A gap lies between a cell's highest filled and lowest empty levels at Γ, so tail and defect states count. The formation energy is from the elements' crystals and O₂ and N₂ molecules, with no correction. The quench is many orders of magnitude faster than any real melt's, and the glass has no hydrogen or pores, so a deposited film may be denser or lighter. This composition may crystallise, unmix or lose nitrogen when it is really melted.", "check_against_measurements": "None of these values has been checked against measurements.", "atoms_in_the_cell": {"La": 16, "N": 7, "O": 43, "Si": 11, "Ta": 3}, "shows_crystalline_order": false, "formation_energy_ev_per_atom": -3.118, "r2scan_gap_ev": 3.348, "hse06_gap_ev": 4.332, "relaxation": {"converged": true, "steps": 8, "energy_change_ev": -0.174, "largest_force_left_ev_per_angstrom": 0.034}, "structure_from_the_learned_potential": {"cubic_cell_side_angstrom": 10.581, "positions_angstrom": {"La": [[6.612, 1.564, 10.141], [4.489, 1.99, 2.81], [6.397, 2.348, 6.213], [2.496, 0.214, 0.459], [2.778, 7.978, 4.047], [9.525, 9.461, 2.75], [9.907, 8.716, 9.732], [5.934, 5.126, 8.931], [7.101, 5.942, 4.412], [5.746, 8.687, 0.853], [8.995, 2.858, 3.341], [0.249, 1.926, 8.057], [9.823, 8.175, 6.207], [4.725, 8.417, 7.785], [1.674, 5.816, 8.124], [2.268, 4.379, 0.925]], "N": [[6.762, 3.655, 3.043], [1.569, 6.456, 2.311], [8.416, 4.074, 8.292], [0.403, 2.009, 5.344], [8.889, 2.68, 0.176], [9.213, 5.786, 2.749], [6.38, 9.725, 6.408]], "O": [[0.404, 6.991, 4.531], [0.057, 4.447, 6.626], [8.094, 0.461, 3.921], [2.472, 1.75, 9.117], [4.949, 2.617, 8.17], [2.807, 0.009, 3.322], [8.453, 6.102, 6.334], [5.615, 8.956, 3.257], [0.458, 10.002, 7.649], [10.525, 7.228, 8.19], [2.868, 9.502, 8.79], [2.755, 5.309, 5.394], [0.842, 8.815, 1.056], [8.419, 9.09, 8.023], [10.221, 1.135, 2.087], [5.488, 4.576, 5.922], [3.403, 4.278, 9.412], [7.696, 1.112, 7.876], [6.145, 9.977, 9.073], [6.103, 3.83, 0.277], [8.319, 3.69, 5.551], [8.417, 7.866, 1.053], [8.07, 8.397, 4.387], [8.679, 5.457, 10.579], [8.395, 0.037, 0.57], [0.613, 4.391, 3.742], [2.302, 8.232, 6.573], [3.356, 8.309, 1.413], [4.377, 4.58, 2.055], [0.583, 9.743, 4.516], [1.96, 6.703, 10.285], [6.701, 6.028, 1.712], [2.828, 2.48, 4.524], [2.619, 2.257, 1.451], [2.364, 3.369, 7.198], [5.543, 0.945, 4.595], [0.295, 4.106, 9.58], [4.12, 6.094, 7.5], [4.769, 6.959, 5.086], [2.605, 0.204, 6.396], [5.602, 7.243, 9.577], [0.119, 0.626, 10.089], [5.022, 0.486, 0.911]], "Si": [[5.982, 4.467, 1.79], [8.976, 4.609, 6.776], [2.006, 9.614, 7.415], [1.934, 7.556, 1.075], [9.585, 1.2, 0.571], [4.264, 5.652, 5.93], [8.359, 6.269, 1.387], [9.234, 4.072, 9.818], [0.252, 5.972, 3.276], [3.358, 2.932, 8.47], [7.219, 10.128, 7.822]], "Ta": [[1.509, 3.638, 5.332], [1.745, 0.677, 4.761], [6.662, 9.887, 4.507]]}}, "structure_relaxed_by_dft": {"cubic_cell_side_angstrom": 10.581, "positions_angstrom": {"La": [[6.622, 1.588, 10.114], [4.532, 1.985, 2.82], [6.382, 2.353, 6.238], [2.471, 0.243, 0.516], [2.76, 7.963, 4.037], [9.522, 9.46, 2.745], [9.916, 8.693, 9.732], [5.882, 5.151, 8.937], [7.094, 5.908, 4.417], [5.754, 8.735, 0.865], [8.993, 2.839, 3.341], [0.23, 1.931, 8.1], [9.806, 8.185, 6.199], [4.702, 8.427, 7.786], [1.662, 5.824, 8.116], [2.277, 4.376, 0.935]], "N": [[6.765, 3.586, 2.988], [1.572, 6.476, 2.311], [8.421, 4.061, 8.285], [0.409, 2.005, 5.345], [8.915, 2.671, 0.144], [9.237, 5.754, 2.745], [6.361, 9.692, 6.434]], "O": [[0.412, 6.966, 4.551], [0.041, 4.492, 6.601], [8.099, 0.449, 3.907], [2.447, 1.765, 9.154], [4.912, 2.595, 8.164], [2.81, 0.036, 3.3], [8.42, 6.113, 6.345], [5.59, 9.023, 3.271], [0.451, 10.036, 7.61], [10.5, 7.218, 8.16], [2.843, 9.541, 8.79], [2.757, 5.301, 5.403], [0.854, 8.842, 1.08], [8.444, 9.08, 8.021], [10.252, 1.148, 2.074], [5.463, 4.572, 5.869], [3.398, 4.281, 9.397], [7.713, 1.089, 7.885], [6.181, 9.939, 9.107], [6.108, 3.843, 0.245], [8.287, 3.715, 5.548], [8.418, 7.855, 1.068], [8.058, 8.402, 4.381], [8.713, 5.463, 10.578], [8.394, 0.045, 0.615], [0.654, 4.371, 3.726], [2.275, 8.21, 6.612], [3.362, 8.305, 1.41], [4.398, 4.582, 2.037], [0.61, 9.745, 4.519], [1.917, 6.759, 10.259], [6.727, 6.009, 1.721], [2.837, 2.486, 4.549], [2.628, 2.268, 1.491], [2.337, 3.328, 7.199], [5.605, 0.992, 4.615], [0.305, 4.128, 9.567], [4.148, 6.1, 7.485], [4.763, 6.961, 5.074], [2.645, 0.163, 6.361], [5.565, 7.244, 9.607], [0.11, 0.598, 10.09], [5.014, 0.491, 0.901]], "Si": [[5.999, 4.455, 1.77], [8.965, 4.622, 6.774], [1.99, 9.61, 7.415], [1.93, 7.577, 1.065], [9.589, 1.195, 0.572], [4.255, 5.657, 5.916], [8.375, 6.254, 1.389], [9.248, 4.082, 9.803], [0.265, 5.961, 3.288], [3.337, 2.925, 8.481], [7.227, 10.104, 7.834]], "Ta": [[1.496, 3.601, 5.325], [1.768, 0.66, 4.753], [6.669, 9.887, 4.527]]}}, "run_times": ["a learned potential's quench at 7 K/ps in LAMMPS, 4 melts to a run, 4 runs (397 to 403 atoms): 2,336 to 5,175 s each on 4 vCPUs (AMD EPYC, Intel Xeon).", "a learned potential's quench of 6 small cells in LAMMPS (82 atoms): 325 s on 4 vCPUs (AMD EPYC).", "r²SCAN relaxation, 6 runs (77 to 82 atoms): 49 to 181 s each on 16 vCPUs (AMD EPYC, Intel Xeon).", "r²SCAN single point, 6 runs (77 to 82 atoms): 7 to 15 s each on 16 vCPUs (AMD EPYC, Intel Xeon).", "HSE06 single point, 6 runs (77 to 82 atoms): 20 to 42 s each on 16 vCPUs (AMD EPYC, Intel Xeon)."]}